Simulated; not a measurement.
{"title": "I dissolved in Ni₂Al₃, between its sites and at its vacancies", "series": ["I in intermetallic compounds, at vacancies", "I in intermetallic compounds, between the sites", "Light impurities in Ni₂Al₃, at Al vacancies", "Light impurities in Ni₂Al₃, at Ni vacancies", "Light impurities in Ni₂Al₃, between the sites"], "method": "Plane-wave PAW DFT in VASP 6.6.1, in a neutral periodic cell of the ideal crystal, of fixed size, with no spin–orbit coupling. The supercells have no spin, though PBEsol tested the guest's main structures for a moment. The learned potentials PET-MAD-S 1.6 and PET-OMat-S 1.0 proposed structures and shaped the optimiser's steps, and give none of the values. r²SCAN relaxed them with quicker settings: a coarse 2×2×2 k-mesh, a smearing of 0.2 eV, a cutoff of 400 eV, and softer PAW datasets, some with fewer semicore shells. Those also gave the guest's force constants, by central differences with the host held still. Its final energies are single points at 500 eV, with the recommended or harder datasets, on a 5×5×5 mesh in the coarse mesh's density (Harris's energy), extrapolated from a smearing of 0.1 eV to none. For those each structure was given any symmetry that it had within 0.1 Å, and stretched to those datasets' lattice, which was relaxed at 800 eV. r²SCAN+rVV10, PBEsol and RPBE gave single points at those structures on the coarse mesh, stretched to each one's own lattice (for r²SCAN+rVV10 only to first order, by the pressure), and take r²SCAN's correction for the mesh and its force constants. Each relaxed its own gases and elements.", "search": "Each potential relaxed the guest from starts all over the crystal and within 2.8 Å of each vacancy, and shook the lowest forms. Forms with a neighbour of another element in the vacancy, and the guest at that neighbour's site, were also sought. r²SCAN screened the unlike low ones by single points, and relaxed the likeliest. A lower form can be missed, and the guest meets no other defect or guest. Twenty random cases were searched again, harder and from another seed but with the same potentials. They gave no lower interstitial, and one trap that was 0.04 eV lower. ", "definitions": "A solution energy is that of putting one guest atom in the crystal, in the lowest form found, and is positive where that costs energy. It's static unless it has the zero-point energies, of the guest and the gas alone. At a vacancy the guest may take the empty site or lie beside it, and the removed atom joins its own pure element (face-centred cubic Al; face-centred cubic Ni), so those energies are lower in a crystal that is poor in that element, and the sites are not for one equilibrium. A binding energy is that gained when an interstitial guest meets a vacancy that is already there. A solubility is the guests per host atom in equilibrium with 1 bar of each named gas, for an ideal gas and guests that don't meet. Above about −2 it only says how far the guest's activity must fall for the solution to be dilute, and any compound that the guest forms with the host would cap it. Values at a temperature count the guest's own harmonic vibrations and its equivalent places, but not the host's vibrations, expansion, melting or changes of phase, which can be worth a decade or two. A relaxation volume is the defect's swelling of the crystal at a fixed shape: the rise in the cell's pressure times its volume, over the bulk modulus for an even scaling of the perfect crystal. A free crystal's can differ much where the crystal is anisotropic or its atoms shift under pressure, and a small one even in sign. The strain energy is roughly what the even swelling would release, and hasn't been taken off.", "known_errors": "We found no sound measurement for this sort of guest and host, so these values are unchecked. In tests, a still finer mesh moved solution and binding energies by up to 0.07 eV (6%) in eight cases, harder datasets at 600 eV by up to 0.04 eV (1%) in six, and a self-consistent density moved five solution energies by up to 0.03 eV (1%). Seventeen metals' vacancies were within 3% of a second program's. The fine mesh's own correction can be 0.6 eV (20 to 60%), so the other methods, which borrow it, aren't wholly independent. The cell's size wasn't tested. Relaxation volumes come from the coarse mesh, and were up to 12% off for five interstitials, and probably about 20% for copper's vacancy, though one doubtful test gave 50%.", "doubts": ["Some of these results are doubtful; see the notes after them."], "host": {"name": "Ni₂Al₃", "structure": "Ni₂Al₃ type", "space_group": "P-3m1 (164)", "r²SCAN lattice constants, Å": [4.002, 4.001, 4.866], "r²SCAN bulk modulus, under a uniform stretch with no relaxation, GPa": 145, "supercell": "90 sites, about 12 Å or more from their images", "formation energy, eV per atom": {"r²SCAN": -0.65, "r²SCAN+rVV10": -0.64, "PBEsol": -0.62, "RPBE": -0.6}, "r²SCAN mean Bader charges, e": {"Ni": -2.64, "Al": 1.76}}, "forms": {"as an interstitial": {"solution energy, eV": {"from I₂ gas": {"static": {"r²SCAN": 4.44, "r²SCAN+rVV10": 4.13, "PBEsol": 3.73, "RPBE": 4.38}, "with zero-point energies": {"r²SCAN": 4.46, "r²SCAN+rVV10": 4.15, "PBEsol": 3.76, "RPBE": 4.39}}, "from HI, leaving H₂": {"static": {"r²SCAN": 4.51, "r²SCAN+rVV10": 4.2, "PBEsol": 3.82, "RPBE": 4.42}, "with zero-point energies": {"r²SCAN": 4.53, "r²SCAN+rVV10": 4.22, "PBEsol": 3.84, "RPBE": 4.43}}}, "agreement": "r²SCAN, r²SCAN+rVV10, PBEsol and RPBE put the static solution energy from I₂ gas from 3.73 to 4.44 eV, a spread of 16% of r²SCAN's value.", "log₁₀ of the solubility in this form": {"under I₂": {"100 °C": {"r²SCAN": -64.8, "r²SCAN+rVV10": -60.7, "PBEsol": -55.3, "RPBE": -63.8}, "400 °C": {"r²SCAN": -37.9, "r²SCAN+rVV10": -35.6, "PBEsol": -32.6, "RPBE": -37.2}, "800 °C": {"r²SCAN": -25.3, "r²SCAN+rVV10": -23.9, "PBEsol": -21.9, "RPBE": -24.8}}, "under HI and H₂": {"100 °C": {"r²SCAN": -66.5, "r²SCAN+rVV10": -62.3, "PBEsol": -57.1, "RPBE": -65.0}, "400 °C": {"r²SCAN": -39.0, "r²SCAN+rVV10": -36.7, "PBEsol": -33.8, "RPBE": -38.1}, "800 °C": {"r²SCAN": -26.2, "r²SCAN+rVV10": -24.7, "PBEsol": -22.8, "RPBE": -25.5}}}, "r²SCAN's lowest form": {"form": "The guest is on a site of Al, 0.03 Å from its centre. An atom of Al (4.7 Å from the guest) lies off the sites, or shares one.", "guest's nearest atoms' distances, Å": {"Ni": [2.49, 2.49, 2.5, 2.5, 2.52, 2.56], "Al": [2.96, 2.98, 3.0, 3.02, 3.02, 3.03]}, "guest's Bader charge, e": -0.4, "guest's Bader volume, Å³": 22.2, "quanta of the guest's vibrations, meV": [12, 21, 23], "relaxation volume, Å³": 19.1, "strain energy of the fixed cell, eV": 0.14, "atoms around the guest (x y z from it, Å)": "Ni -0.04 -2.37 -0.76; Ni 2.04 1.21 -0.75; Ni -0.02 2.39 0.72; Ni -2.07 1.19 -0.74; Ni -2.11 -1.18 0.72; Ni 2.04 -1.32 0.79; Al -0.25 -2.39 1.73; Al 2.10 -1.16 -1.77; Al 2.08 1.29 1.74; Al -2.13 1.23 1.74; Al -0.02 2.45 -1.77; Al -2.14 -1.20 -1.78"}, "other low forms": [{"static energy over that form, eV": {"r²SCAN": 0.2, "r²SCAN+rVV10": 0.19, "PBEsol": 0.11, "RPBE": -0.02}, "in r²SCAN": {"form": "The guest lies 0.71 Å from the nearest site, which is one of Al. Sites with no atom of their own within 0.7 Å: Al (0.7 Å from the guest), Ni (1.9 Å from the guest). An atom of Al (3.0 Å from the guest) lies off the sites, or shares one. An atom of Ni (4.1 Å from the guest) lies off the sites, or shares one.", "guest's nearest atoms' distances, Å": {"Al": [2.54, 2.87, 2.87, 3.02, 3.29, 3.29], "Ni": [2.56, 2.6, 2.92, 2.92]}, "guest's Bader charge, e": -0.72, "guest's Bader volume, Å³": 27.3, "quanta of the guest's vibrations, meV": [9, 14, 20], "relaxation volume, Å³": 19.1, "strain energy of the fixed cell, eV": 0.14, "atoms around the guest (x y z from it, Å)": "Al -1.62 0.93 1.72; Ni 0.64 -0.37 -2.45; Ni 0.68 -0.39 2.47; Al -1.43 -1.55 -1.94; Al 0.62 2.02 -1.94; Ni 2.66 0.73 -0.93; Ni 0.70 -2.67 -0.93; Al 2.54 -1.47 0.69; Al 2.75 0.97 1.53; Al 0.53 -2.86 1.53; Al -3.45 -0.40 0.02; Al -1.38 3.19 0.02"}}, {"static energy over that form, eV": {"r²SCAN": 0.21, "r²SCAN+rVV10": 0.21, "PBEsol": 0.11, "RPBE": 0.08}, "in r²SCAN": {"form": "The guest is on a site of Al, 0.28 Å from its centre. An atom of Al (2.8 Å from the guest) lies off the sites, or shares one.", "guest's nearest atoms' distances, Å": {"Ni": [2.42, 2.48, 2.56, 2.64, 2.64], "Al": [2.8, 2.83, 3.0, 3.0, 3.06, 3.06]}, "guest's Bader charge, e": -0.5, "guest's Bader volume, Å³": 23.7, "quanta of the guest's vibrations, meV": [11, 18, 22], "relaxation volume, Å³": 19.5, "strain energy of the fixed cell, eV": 0.14, "atoms around the guest (x y z from it, Å)": "Ni -1.87 -1.08 1.10; Ni 0.35 0.20 -2.44; Ni 0.22 0.13 2.54; Ni 2.23 -0.97 1.02; Ni 0.28 2.42 1.02; Al -2.09 -1.21 -1.42; Al 2.35 1.36 -0.79; Al 0.22 -2.25 1.98; Al -1.84 1.31 1.98; Al 2.41 -1.20 -1.44; Al 0.17 2.69 -1.44; Al 2.27 1.31 2.02"}}]}, "at the Al vacancy": {"site": "Al has 2 kinds of site, and its lowest vacancy found is on the Wyckoff site 1a alone, and on the site 2d with the guest, so the binding energy includes that move.", "lone vacancy's formation energy, eV": {"r²SCAN": 3.21, "r²SCAN+rVV10": 3.28, "PBEsol": 3.15, "RPBE": 2.75}, "solution energy, with the making of the vacancy, eV": {"from I₂ gas": {"static": {"r²SCAN": 3.44, "r²SCAN+rVV10": 3.18, "PBEsol": 2.77, "RPBE": 3.44}, "with zero-point energies": {"r²SCAN": 3.46, "r²SCAN+rVV10": 3.2, "PBEsol": 2.79, "RPBE": 3.46}}, "from HI, leaving H₂": {"static": {"r²SCAN": 3.52, "r²SCAN+rVV10": 3.24, "PBEsol": 2.85, "RPBE": 3.48}, "with zero-point energies": {"r²SCAN": 3.54, "r²SCAN+rVV10": 3.26, "PBEsol": 2.87, "RPBE": 3.5}}}, "binding energy, eV": {"static": {"r²SCAN": 4.21, "r²SCAN+rVV10": 4.23, "PBEsol": 4.11, "RPBE": 3.69}, "with zero-point energies": {"r²SCAN": 4.21, "r²SCAN+rVV10": 4.24, "PBEsol": 4.11, "RPBE": 3.68}}, "agreement": "r²SCAN, r²SCAN+rVV10, PBEsol and RPBE put the static binding energy from 3.69 to 4.23 eV, a spread of 13% of r²SCAN's value.", "log₁₀ of the vacancies per host atom that would trap half of the guests": {"100 °C": {"r²SCAN": -56.8, "r²SCAN+rVV10": -57.1, "PBEsol": -55.5, "RPBE": -49.5}, "400 °C": {"r²SCAN": -31.4, "r²SCAN+rVV10": -31.6, "PBEsol": -30.6, "RPBE": -27.3}, "800 °C": {"r²SCAN": -19.6, "r²SCAN+rVV10": -19.8, "PBEsol": -19.1, "RPBE": -16.9}}, "in r²SCAN": {"form": "The guest is on a site of Al, 0.09 Å from its centre.", "guest's nearest atoms' distances, Å": {"Ni": [2.45, 2.55, 2.55, 2.55, 2.57], "Al": [2.9, 2.9, 2.9, 3.09, 3.09, 3.09]}, "guest's Bader charge, e": -0.44, "guest's Bader volume, Å³": 24.5, "quanta of the guest's vibrations, meV": [16, 16, 21], "relaxation volume, Å³": 10.2, "strain energy of the fixed cell, eV": 0.04, "atoms around the guest (x y z from it, Å)": "Ni 0.00 0.00 2.45; Ni -2.00 1.16 -1.08; Ni 2.00 1.16 -1.08; Ni 0.00 -2.31 -1.08; Ni 0.00 0.00 -2.57; Al -2.20 1.27 1.40; Al 2.20 1.27 1.40; Al 0.00 -2.54 1.40; Al 0.00 2.38 -1.97; Al -2.06 -1.19 -1.97; Al 2.06 -1.19 -1.97"}}, "at the Ni vacancy": {"lone vacancy's formation energy, eV": {"r²SCAN": 2.14, "r²SCAN+rVV10": 2.15, "PBEsol": 2.06, "RPBE": 1.93}, "solution energy, with the making of the vacancy, eV": {"from I₂ gas": {"static": {"r²SCAN": 5.24, "r²SCAN+rVV10": 4.98, "PBEsol": 4.59, "RPBE": 5.07}, "with zero-point energies": {"r²SCAN": 5.26, "r²SCAN+rVV10": 5.0, "PBEsol": 4.61, "RPBE": 5.09}}, "from HI, leaving H₂": {"static": {"r²SCAN": 5.31, "r²SCAN+rVV10": 5.05, "PBEsol": 4.67, "RPBE": 5.11}, "with zero-point energies": {"r²SCAN": 5.33, "r²SCAN+rVV10": 5.07, "PBEsol": 4.69, "RPBE": 5.13}}}, "binding energy, eV": {"static": {"r²SCAN": 1.34, "r²SCAN+rVV10": 1.3, "PBEsol": 1.2, "RPBE": 1.24}, "with zero-point energies": {"r²SCAN": 1.34, "r²SCAN+rVV10": 1.3, "PBEsol": 1.21, "RPBE": 1.24}}, "agreement": "r²SCAN, r²SCAN+rVV10, PBEsol and RPBE put the static binding energy from 1.20 to 1.34 eV, a spread of 10% of r²SCAN's value.", "log₁₀ of the vacancies per host atom that would trap half of the guests": {"100 °C": {"r²SCAN": -18.3, "r²SCAN+rVV10": -17.8, "PBEsol": -16.4, "RPBE": -16.8}, "400 °C": {"r²SCAN": -10.2, "r²SCAN+rVV10": -9.9, "PBEsol": -9.1, "RPBE": -9.2}, "800 °C": {"r²SCAN": -6.4, "r²SCAN+rVV10": -6.2, "PBEsol": -5.6, "RPBE": -5.7}}, "in r²SCAN": {"form": "The guest is on a site of Al, 0.29 Å from its centre. An atom of Al (2.9 Å from the guest) stands on a site of Ni.", "guest's nearest atoms' distances, Å": {"Ni": [2.42, 2.5, 2.5, 2.64], "Al": [2.82, 2.82, 2.89, 2.99, 3.06]}, "guest's Bader charge, e": -0.56, "guest's Bader volume, Å³": 25.6, "quanta of the guest's vibrations, meV": [13, 17, 21], "relaxation volume, Å³": 20.1, "strain energy of the fixed cell, eV": 0.15, "atoms around the guest (x y z from it, Å)": "Ni -0.22 0.13 2.41; Ni 1.81 1.28 -1.17; Ni -0.21 -2.21 -1.17; Ni -0.26 0.15 -2.63; Al 2.03 1.42 1.33; Al -0.21 -2.47 1.33; Al -2.26 1.31 -1.23; Al 1.84 -1.06 -2.10; Al -2.37 1.37 1.38; Al -0.13 2.53 -2.16; Al -2.25 -1.15 -2.16"}}}, "notes_on_the_results": {"doubts": ["In the lowest interstitial at least one of the host's atoms has left its own site, which may take a high barrier. The values assume that such an atom stays near, though it may go off altogether and leave the guest with a vacancy. By the quicker settings, the guest in the undisturbed crystal lies about 1.4 eV higher, and would have a higher solution energy, a stronger binding to vacancies and perhaps a lower barrier, by up to that much."]}, "run_times": ["a perfect crystal, relaxed in r²SCAN in VASP, 4 runs (1 to 5 atoms): 50 to 690 s each on 32 vCPUs (AMD EPYC).", "a perfect crystal, relaxed in PBEsol in VASP, 3 runs (1 to 5 atoms): 27 to 239 s each on 32 vCPUs (AMD EPYC, Intel Xeon).", "a perfect crystal, relaxed in RPBE in VASP, 3 runs (1 to 5 atoms): 27 to 380 s each on 32 vCPUs (AMD EPYC).", "a perfect crystal, relaxed in r²SCAN+rVV10 in VASP, 3 runs (1 to 5 atoms): 52 to 560 s each on 32 vCPUs (AMD EPYC, Intel Xeon).", "a reference gas, relaxed in r²SCAN in VASP, with its vibrations, 3 runs (2 atoms): 191 to 381 s each on 16 vCPUs (AMD EPYC, Intel Xeon).", "a reference gas, relaxed in PBEsol in VASP, with its vibrations, 3 runs (2 atoms): 65 to 195 s each on 16 vCPUs (AMD EPYC).", "a reference gas, relaxed in RPBE in VASP, with its vibrations, 3 runs (2 atoms): 65 to 102 s each on 16 vCPUs (AMD EPYC).", "a reference gas, relaxed in r²SCAN+rVV10 in VASP, with its vibrations, 3 runs (2 atoms): 435 to 550 s each on 16 vCPUs (AMD EPYC, Intel Xeon).", "single points in r²SCAN and r²SCAN+rVV10 in VASP, with Bader charges by critic2, and r²SCAN's levels on the fine mesh, 12 runs (89 to 91 atoms): 1,713 to 4,356 s each on 32 vCPUs (AMD EPYC, Intel Xeon).", "a PBEsol single point in VASP, on the coarse mesh, 12 runs (89 to 91 atoms): 398 to 696 s each on 16 vCPUs (AMD EPYC, Intel Xeon).", "a RPBE single point in VASP, on the coarse mesh, 12 runs (89 to 91 atoms): 296 to 821 s each on 16 vCPUs (AMD EPYC, Intel Xeon).", "a search for forms and paths with the learned potential PET-MAD-S 1.6, which only proposes structures (91 atoms): 1,827 s on 8 vCPUs (AMD EPYC).", "a search for forms and paths with the learned potential PET-OMat-S 1.0, which only proposes structures (91 atoms): 839 s on 8 vCPUs (Intel Xeon).", "the choice of the next runs, with any further paths from the learned potential PET-MAD-S 1.6, 12 runs: 2 to 5 s each on 4 vCPUs (AMD EPYC, Intel Xeon).", "a r²SCAN single point in VASP, to screen a proposed structure, 85 runs (89 to 91 atoms): 307 to 1,268 s each on 16 vCPUs (AMD EPYC, Intel Xeon).", "a r²SCAN relaxation in VASP, with the guest's force constants, 7 runs (90 to 91 atoms): 944 to 1,894 s each on 32 vCPUs (AMD EPYC).", "a r²SCAN search for a saddle in VASP, with the guest's force constants and a descent to its ends, 6 runs (91 atoms): 1,050 to 8,433 s each on 32 vCPUs (AMD EPYC).", "a r²SCAN search for a saddle in VASP, from an elastic band, with the guest's force constants and a descent to its ends (91 atoms): 11,549 s on 32 vCPUs (Intel Xeon).", "PBEsol single points in VASP, with and without spin, 4 runs (90 to 91 atoms): 769 to 997 s each on 16 vCPUs (AMD EPYC, Intel Xeon).", "a search for single sites' forms with the learned potential PET-MAD-S 1.6, which only proposes structures, 2 runs (89 atoms): 272 to 618 s each on 4 vCPUs (AMD EPYC).", "a search for single sites' forms with the learned potential PET-OMat-S 1.0, which only proposes structures, 2 runs (89 atoms): 242 to 351 s each on 4 vCPUs (AMD EPYC).", "a r²SCAN relaxation in VASP, 5 runs (89 atoms): 475 to 718 s each on 32 vCPUs (AMD EPYC, Intel Xeon).", "a search for the guest's forms at a vacancy with the learned potential PET-MAD-S 1.6, which only proposes structures, 4 runs (90 atoms): 190 to 380 s each on 8 vCPUs (AMD EPYC, Intel Xeon).", "a search for the guest's forms at a vacancy with the learned potential PET-OMat-S 1.0, which only proposes structures, 2 runs (90 atoms): 123 to 228 s each on 8 vCPUs (AMD EPYC, Intel Xeon)."]}